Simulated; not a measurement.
{"film": "amorphous In–Zn oxide (In:Zn = 1:3)", "defect": "one H in an oxygen vacancy", "series": "Single H atoms in oxygen vacancies in amorphous In–Zn oxide (In:Zn = 1:3), from site to site", "method": "Plane-wave PAW DFT in our DFT code, at the one k-point (¼, ¼, ¼) and at the film's own fixed lattice. r²SCAN found the structures, with the middle of a smooth cutoff at 330 eV in the searches and then at 540 eV. HSE06, DD-PBE0 and HISS are single points at those structures, at 510 eV. DD-PBE0 has 1/ε∞ = 0.252 of exact exchange, by the film's calculated ε∞, and HISS is a double range-separated hybrid. An even number of electrons was relaxed without spin, and then tested for a lower magnetic state in r²SCAN, but in the hybrids only at saddles with a narrow gap. \"HSE06, relaxed\" is no single point, but has each structure converged again in HSE06. At each charge DFT relaxed starting structures about the site, and for a full shell that stayed there a learned potential proposed more. The lowest form at the site was taken, which needn't be the lowest in the cell. Where hops were searched, it then settled, step by step, into any lower minimum that it reaches with its electrons kept, either over less than 0.2 eV or, if that minimum is no hop away, by a way no higher than its lowest hop. Values are for the settled form unless they say otherwise. Only forms with the H on metal were searched, and a hydroxyl beside trapped electrons may lie lower. Further electrons count as the defect's if a metal within 4.2 Å of the H has a good share of them, so their trap may be a new bond beside it. Some starts at −1 moved metals or an O by 1 to 3 Å to make room for one, and how fast such a form arises is unknown. The learned potential followed up only the first round of those starts, and only where that gave a new or lower form. A hop moves an O or H by over 1.5 Å to another site, or changes what an H is bonded to. It keeps any trapped electrons at every minimum and saddle on its way, and in r²SCAN has a barrier back of at least 0.15 eV. Its barrier is r²SCAN's highest saddle over the start, with no zero-point energy or correction for images. Where it has several, those within 0.1 eV of that one were tested too, and some lower ones, as where its prefactor is large. Its rate adds the waiting time over any of them that lengthens the wait by a quarter or more in some method. An untested one may still be the slowest. A rate is along that one way, and counts no time in any minimum but the start. A hop's end may fall further. A single hop may be undone, so these aren't the activation energies of diffusion. Climbing-image nudged elastic bands (NEBs) ran towards the likeliest neighbouring minima. A saddle was sought at each hump, and any that converged was relaxed down both sides, until saddles, or NEBs with no hump, joined the two ends, or a few rounds had run. The lowest hops found are given, with each sort of end in turn. Rates are from harmonic transition-state theory with quantum modes and no thermal expansion, times Skodje and Truhlar's tunnelling factor for a parabolic barrier. A prefactor is one saddle's rate divided by exp(−barrier/kT), so it includes the zero-point energy, which the barrier leaves out. Every method's rate has r²SCAN's prefactor, in which any other mode within 15 cm⁻¹ of zero counts as 15. The modes are the whole cell's, at the lower cutoff. Structures and charges are r²SCAN's. In, Ga and Zn count as bonded to O within 2.65, 2.35 and 2.5 Å, and to H within 2.45, 2.2 and 2.25. A bond to O is broken or made if it passes that by 0.15 Å on both sides. Coordinates are in Å from the O, the vacant site, the H or the middle of two H.", "film's_making": "The film is modelled by 7 cubic, periodic and stoichiometric cells of 153 atoms, with no surface and no hydrogen of their own. A learned potential cooled each from a melt, at 30 K/ps from 1,900 to 700 K, at no pressure. Most compositions were cooled more slowly, but those like this one then tend to crystallise. 3 more of this film's cells were dropped for beginning to crystallise. r²SCAN relaxed the cells to zero pressure, though a cube keeps a shear stress of about 1 GPa, and aged them: it put a vacancy (neutral, and +2) or a proton at each O, or a hydride beside each metal atom, relaxed, undid that and relaxed again, and kept any form that was over 0.04 eV lower with no O–O or metal–metal bond. A wider search can still find lower ones. A sputtered or ALD film isn't made so, and its structure may differ.", "known_errors": "At 34 sites r²SCAN's search was repeated with twice the effort and another seed. Of their 50 lowest barriers, 37 stayed within 0.05 eV. The rest moved by a median of 24%, and three several-fold, mostly as the defect began in another form. At the full cutoff and with opposite finite differences, 12 hops' r²SCAN prefactors moved by 0.08 of a decade (root mean square; 20%), but the harmonic approximation itself wasn't tested. Converged again in cells eight times as large, in r²SCAN at the lower cutoff, 61 barriers moved by 0.10 eV (root mean square; 12% of their mean), and most where the defect rearranges the film widely. Nine more had saddles whose filled level lay over r²SCAN's conduction edge or within 0.3 eV of it, and at least four of those ionised. Even with their electrons kept at the defect, the nine fell by 25% on average (17% in HSE06 at those structures), and two by over 75%. At the same structures, 31 r²SCAN barriers differed in VASP by 0.05 eV (root mean square; 6%). Against the RPA at the same structures, 36 barriers of defects with H were on average 12% lower in r²SCAN, and 7 to 8% in HSE06 and DD-PBE0, while HISS's scattered by 12%. For 24 of bare vacancies, the root mean square difference was 5% in HSE06 and DD-PBE0, 10% in r²SCAN and 14% in HISS.", "lab_check": "We found no measured barrier or rate that is known to be this defect's, so these values are unchecked. Models of films' anneals and transistors' drift that were built on like calculations have missed their tests against measurements.", "cell": {"atoms": "In18 Zn54 O81", "side_Å": 12.27, "film's_density_g/cm³": 6.03}, "site": "cell 2, site 141 (InZn3), an O that was chosen at random, apart from its cell's others", "charges": [{"charge": "+1", "start": {"vacant_O_site_in_the_perfect_film": {"its_metals_(and_how_many_O_each_has)": "Zn at 1.95 Å (4 O), Zn at 1.98 Å (4 O), Zn at 2.01 Å (4 O), In at 2.22 Å (6 O)", "Bader_charge_e": -1.27, "electron's_potential_energy_over_the_mean_at_O_eV": -0.54}, "hydrogen_is": "H on metal", "hydrogen": [{"nearest_O_Å": 2.841, "its_metals": "Zn at 1.69 Å (3 O), Zn at 1.79 Å (3 O)", "Bader_charge_e": -0.46}]}, "search": "36 relaxations at neighbouring places, 19 NEBs and 22 saddles", "hops": [{"hop": "from H on metal to a hydroxyl", "saddles_on_the_way": 1, "H_moves_Å": [2.13], "film's_change": {"furthest_move": "Zn by 0.58 Å", "move_over_0.5_Å": "1 Zn", "bonds_broken": "1 Zn–O"}, "saddle": {"its_unstable_mode_moves_most": "H", "hydrogen": [{"nearest_O_Å": 1.448, "next_O_Å": 2.89, "between_those_O_Å": 3.27, "nearest_O's_metals": "Zn at 1.94 Å (4 O), Zn at 2.08 Å (5 O), In at 2.16 Å (5 O), Zn at 2.42 Å (3 O)", "its_metals": "Zn at 1.71 Å (3 O), Zn at 1.92 Å (3 O)", "Bader_charge_e": -0.04}], "atoms_within_3.5_Å_of_the_moving_H_xyz": "H 0.00 0.00 0.00; O -1.12 -0.27 0.88; Zn -0.80 -0.07 -1.51; Zn 1.02 1.55 -0.48; Zn -0.52 1.08 2.14; Zn 1.91 -1.96 0.10; O 0.26 2.69 1.02; Zn -1.26 -2.16 1.73; O 0.45 -2.94 1.07; O -1.67 1.37 -2.37; O 1.25 0.95 2.84; O -1.98 -1.48 -2.10; In -3.23 -0.22 0.42; O 2.91 1.92 0.18", "imaginary_wavenumber_cm⁻¹": 1266}, "end": {"hydrogen_is": "a hydroxyl", "hydrogen": [{"nearest_O_Å": 0.979, "next_O_Å": 2.71, "between_those_O_Å": 3.06, "nearest_O's_metals": "Zn at 1.96 Å (4 O), Zn at 2.10 Å (5 O), In at 2.22 Å (5 O)", "Bader_charge_e": 0.51}], "trapped_electrons": {"of_the_highest_filled_level": "Zn with 2 O has 10% (and gains 0.63 e), Zn with 3 O has 7% (and gains 0.40 e)", "closest_of_those_metals": "Zn–Zn at 2.56 Å, against 2.92 in the perfect film"}}, "end_over_the_start_eV": {"r²SCAN": 0.52, "HSE06": 0.48, "DD-PBE0": 0.49, "HISS": 0.66, "HSE06, relaxed": 0.48}, "barrier_eV": {"r²SCAN": 1.38, "HSE06": 1.49, "DD-PBE0": 1.5, "HISS": 1.73, "HSE06, relaxed": 1.49}, "barrier's_range_across_methods": {"eV": 0.35, "percent_of_their_mean": 23}, "zero-point_change_eV": -0.07, "rates": {"100 °C": {"prefactor_THz": 510.0, "log10_of_the_rate_per_second": {"r²SCAN": -4.0, "HSE06": -5.4, "DD-PBE0": -5.5, "HISS": -8.7, "HSE06, relaxed": -5.4}, "range_in_decades": 4.7, "H's_rate_over_D's": 3.5}, "250 °C": {"prefactor_THz": 180.0, "log10_of_the_rate_per_second": {"r²SCAN": 0.9, "HSE06": -0.1, "DD-PBE0": -0.2, "HISS": -2.4, "HSE06, relaxed": -0.1}, "range_in_decades": 3.4, "H's_rate_over_D's": 2.0}, "400 °C": {"prefactor_THz": 130.0, "log10_of_the_rate_per_second": {"r²SCAN": 3.7, "HSE06": 3.0, "DD-PBE0": 2.9, "HISS": 1.1, "HSE06, relaxed": 3.0}, "range_in_decades": 2.6, "H's_rate_over_D's": 1.7}}}, {"hop": "from H on metal to a hydroxyl", "saddles_on_the_way": 1, "H_moves_Å": [1.87], "film's_change": {"furthest_move": "Zn by 0.56 Å", "move_over_0.5_Å": "1 Zn and 1 O"}, "saddle": {"its_unstable_mode_moves_most": "H", "hydrogen": [{"nearest_O_Å": 1.493, "its_metals": "Zn at 1.83 Å (3 O), Zn at 2.08 Å (3 O), In at 2.37 Å (5 O)", "Bader_charge_e": -0.12}], "atoms_within_3.5_Å_of_the_moving_H_xyz": "H 0.00 0.00 0.00; O 0.24 -0.62 -1.34; Zn -1.65 0.60 0.49; Zn 0.71 -0.97 1.70; In 1.79 0.84 -1.31; Zn 0.32 2.31 1.09; Zn 0.71 -2.47 -0.99; O -2.86 -0.76 -0.35; O 2.99 0.11 0.20; In -1.81 -1.25 -2.11; O 1.42 -2.59 0.83; O -2.42 2.05 -0.56; O -1.24 -2.94 -0.67; O -2.11 0.45 2.45; O 0.54 2.09 -2.57", "imaginary_wavenumber_cm⁻¹": 1242}, "end": {"hydrogen_is": "a hydroxyl", "hydrogen": [{"nearest_O_Å": 0.98, "next_O_Å": 2.7, "between_those_O_Å": 2.83, "nearest_O's_metals": "Zn at 1.99 Å (4 O), In at 2.24 Å (5 O), In at 2.48 Å (6 O)", "Bader_charge_e": 0.49}], "trapped_electrons": {"of_the_highest_filled_level": "Zn with 3 O has 13% (and gains 0.47 e), Zn with 3 O has 11% (and gains 0.40 e), Zn with 3 O has 8% (and gains 0.23 e)", "closest_of_those_metals": "Zn–Zn at 2.60 Å, against 2.92 in the perfect film"}}, "end_over_the_start_eV": {"r²SCAN": 0.45, "HSE06": 0.34, "DD-PBE0": 0.34, "HISS": 0.47, "HSE06, relaxed": 0.34}, "barrier_eV": {"r²SCAN": 1.39, "HSE06": 1.4, "DD-PBE0": 1.42, "HISS": 1.59, "HSE06, relaxed": 1.39}, "barrier's_range_across_methods": {"eV": 0.21, "percent_of_their_mean": 14}, "zero-point_change_eV": -0.07, "rates": {"100 °C": {"prefactor_THz": 460.0, "log10_of_the_rate_per_second": {"r²SCAN": -4.2, "HSE06": -4.3, "DD-PBE0": -4.5, "HISS": -6.8, "HSE06, relaxed": -4.1}, "range_in_decades": 2.8, "H's_rate_over_D's": 3.7}, "250 °C": {"prefactor_THz": 170.0, "log10_of_the_rate_per_second": {"r²SCAN": 0.8, "HSE06": 0.7, "DD-PBE0": 0.6, "HISS": -1.1, "HSE06, relaxed": 0.9}, "range_in_decades": 2.0, "H's_rate_over_D's": 2.2}, "400 °C": {"prefactor_THz": 120.0, "log10_of_the_rate_per_second": {"r²SCAN": 3.6, "HSE06": 3.6, "DD-PBE0": 3.5, "HISS": 2.1, "HSE06, relaxed": 3.7}, "range_in_decades": 1.5, "H's_rate_over_D's": 1.8}}}, {"hop": "from H on metal to a hydroxyl", "saddles_on_the_way": 1, "H_moves_Å": [2.02], "film's_change": {"furthest_move": "Zn by 0.61 Å", "move_over_0.5_Å": "3 Zn and 2 O", "bonds_broken": "2 Zn–O"}, "saddle": {"its_unstable_mode_moves_most": "H", "hydrogen": [{"nearest_O_Å": 1.448, "next_O_Å": 2.52, "between_those_O_Å": 3.09, "nearest_O's_metals": "Zn at 1.99 Å (5 O), In at 2.13 Å (5 O), In at 2.16 Å (5 O)", "its_metals": "Zn at 1.84 Å (3 O), Zn at 1.93 Å (3 O), In at 2.30 Å (5 O)", "Bader_charge_e": -0.05}], "atoms_within_3.5_Å_of_the_moving_H_xyz": "H 0.00 0.00 0.00; O 0.32 0.37 -1.36; Zn 0.39 0.87 1.58; Zn -1.46 -0.84 0.94; In 1.89 -0.98 -0.87; O -2.46 0.57 -0.01; Zn -1.57 0.66 -1.93; O 0.19 2.53 0.51; In 1.26 2.31 -1.25; Zn -1.80 2.37 0.37; O 2.89 1.07 -0.61; O 0.67 -2.58 -1.66; O 2.25 1.19 2.29; O -2.62 -2.26 0.10; O 3.01 -1.56 0.76", "imaginary_wavenumber_cm⁻¹": 1265}, "end": {"hydrogen_is": "a hydroxyl", "hydrogen": [{"nearest_O_Å": 0.977, "next_O_Å": 2.25, "between_those_O_Å": 2.83, "nearest_O's_metals": "Zn at 2.12 Å (5 O), In at 2.22 Å (5 O), In at 2.25 Å (5 O)", "Bader_charge_e": 0.54}], "trapped_electrons": {"of_the_highest_filled_level": "Zn with 3 O has 12% (and gains 0.43 e), Zn with 3 O has 12% (and gains 0.45 e), Zn with 3 O has 9% (and gains 0.25 e)", "closest_of_those_metals": "Zn–Zn at 2.59 Å, against 2.92 in the perfect film"}}, "end_over_the_start_eV": {"r²SCAN": 0.5, "HSE06": 0.42, "DD-PBE0": 0.43, "HISS": 0.61, "HSE06, relaxed": 0.42}, "barrier_eV": {"r²SCAN": 1.42, "HSE06": 1.51, "DD-PBE0": 1.52, "HISS": 1.69, "HSE06, relaxed": 1.51}, "barrier's_range_across_methods": {"eV": 0.27, "percent_of_their_mean": 17}, "zero-point_change_eV": -0.04, "rates": {"100 °C": {"prefactor_THz": 47.0, "log10_of_the_rate_per_second": {"r²SCAN": -5.6, "HSE06": -6.7, "DD-PBE0": -6.8, "HISS": -9.2, "HSE06, relaxed": -6.8}, "range_in_decades": 3.6, "H's_rate_over_D's": 3.5}, "250 °C": {"prefactor_THz": 19.0, "log10_of_the_rate_per_second": {"r²SCAN": -0.4, "HSE06": -1.2, "DD-PBE0": -1.4, "HISS": -3.0, "HSE06, relaxed": -1.3}, "range_in_decades": 2.6, "H's_rate_over_D's": 2.0}, "400 °C": {"prefactor_THz": 14.0, "log10_of_the_rate_per_second": {"r²SCAN": 2.5, "HSE06": 1.9, "DD-PBE0": 1.8, "HISS": 0.5, "HSE06, relaxed": 1.8}, "range_in_decades": 2.0, "H's_rate_over_D's": 1.7}}}]}], "note_on_the_runs": "A run of rough relaxations has up to four, with the time of all and the steps of the longest.", "run_times": ["rough r²SCAN relaxations of a search, in our DFT code, 9 runs (153 atoms): 232 to 460 s each on 8 vCPUs (AMD EPYC).", "rough r²SCAN bands, with their saddles and descents, in our DFT code, 19 runs (153 atoms): 109 to 1,159 s each on 8 vCPUs (AMD EPYC).", "r²SCAN saddle search and single point, in our DFT code, 3 runs (153 atoms): 260 to 321 s each on 8 vCPUs (AMD EPYC).", "single points in HSE06, DD-PBE0, HISS, with the search for lower states, in our DFT code, 6 runs (153 atoms): 33 to 44 s each on one H200.", "HSE06 saddle search and single point, in our DFT code, 3 runs (153 atoms): 22 to 52 s each on one H200.", "r²SCAN relaxation and single point, in our DFT code, 3 runs (153 atoms): 188 to 256 s each on 8 vCPUs (AMD EPYC).", "HSE06 relaxation and single point, in our DFT code, 3 runs (153 atoms): 18 to 19 s each on one H200.", "the whole cell's rough r²SCAN force constants, by finite differences, in our DFT code, 4 runs (153 atoms): 129 to 149 s each on one H200."]}